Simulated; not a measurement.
{"material": "P-31m Ta₂N(10-10) on R-3m NaN₃(01-12)", "family": "metals on semiconductors and insulators", "design": {"substrate": "NaN3", "film": "Ta2N", "fit": 1}, "method": "One abrupt interface between two stoichiometric slabs in vacuum, at 0 K, with the film strained to the substrate. Indices are on the axes of each space group's standard setting. Each crystal was relaxed beforehand in r²SCAN+rVV10 in VASP. The learned potential PET-MAD ranked its faces and endings, and with D3 chose the arrangement, and but for magnetic metals and some other magnets set the film's thinning and inner displacements and each slab's far face, which DFT holds as they are. r²SCAN+rVV10 in our DFT code (PAW, 480 eV, dipole correction) relaxed up to 6 Å on each side of the interface, and the same atoms of each slab alone, for up to three pairs of endings. The values are those of the pair with the highest work of separation less the cost of its two cuts, which is the potential's less what the bare slabs gain in DFT. Band edges are those of the unstrained bulk crystals in HSE06, plus any spin–orbit shift from r²SCAN in VASP, lined up by the atoms' potentials in each slab's middle, and followed to the interface along any field there.", "check_against_measurements": {"summary": "The barriers were compared with published measurements on 249 pairs, whatever face was measured and with a pair's two barriers related by its measured gap, and were 0.45 eV off for electrons and 0.53 for holes (root mean square), with the largest misses on wide gaps. Their differences between two substrates under one metal beat predicting none, though for electrons only narrowly without the gaps of over 5 eV, but those between two metals on one substrate didn't: they were 0.44 eV off against 0.38, though 70% of those measured at 0.2 eV or more had the right sign. The works were compared with those of 62 pairs, mostly from liquid drops on ceramics or glass and then raised by 28% (the median by which the solid metals' calculated surface energies exceed their liquids' measured surface tensions), and were 0.76 J/m² too high on average, most of all on nitrides, SiC and diamond, and their differences were worse than predicting none (1.04 against 0.54 J/m²). The dipole is unchecked. Where two metals' barriers were calculated to differ by 0.65 eV or more, the measured difference was typically a third of that, so a ranking of metals is the calculation's, and may not hold in real contacts. The 25 electron barriers that were calculated at 0.6 eV or less, with 1.5 eV or more for holes, were 0.5 eV too low on average. About a fifth of the library was added after this comparison: most of its magnets, ordered alloys and semimetals, every crystal of over 24 atoms, and those with Pr, Nd or a noble gas. Eleven electron barriers with those metals, seven of them Cr's, were then 0.77 eV off, or 0.43 without Cr on BN, which was 2.2 eV too low. Three more were stopped unfinished.", "properties": {"electron barrier": {"bar": "missed, with an error in a change of substrate of 0.63 eV, against a bar of 0.40 and 1.31 for predicting no change", "least_change_taken_as_resolved": "0.65 eV"}, "hole barrier": {"bar": "missed, with an error in a change of substrate of 0.80 eV, against a bar of 0.40 and 1.71 for predicting no change", "least_change_taken_as_resolved": "0.8 eV"}}, "failed": {"a barrier's change between two metals on one substrate": "an error of 0.44 eV, against a bar of 0.40 and 0.38 for predicting no change", "work of separation": "an error in a change of 1.04 J/m², against a bar of 0.45 and 0.54 for predicting no change"}}, "known_limit": "Against measurements of liquid metals on crystals with a gap, this method's works of separation did worse than predicting no change. They are those of ideal, clean faces, and can be many times the measured ones, above all on diamond, SiC and nitrides. Our DFT code often warns that a k-mesh, which is shifted off Γ, lacks the crystal's symmetry. For 107 bulk crystals with that warning, the HSE06 gaps were within 0.1 eV of VASP's. Its effect on the slabs is untested.", "warnings": ["Nothing tests how far the two crystals would react in time, or whether this interface could be grown. Other faces, endings or oxygen contents can give very different values."], "caution": "Some of these results are doubtful; see the notes after them.", "substrate": {"formula": "NaN3", "space_group": "R-3m", "lattice_lengths_A": [3.551, 3.551, 15.253], "face": "(01-12)", "cells_in_the_ending": 1, "outer_planes_before_relaxing": "N, NaN at 0.4 Å, N at 0.9 Å, N at 2.9 Å", "on_the_relaxed_bare_face": "each element's outermost atom lies at a depth of 0.0 Å for N and 1.9 Å for Na", "hse06_gap_eV": 5.24, "r2scan_rvv10_gap_without_spin_orbit_coupling_eV": 4.34, "spin_orbit_coupling_included": false, "bare_ionisation_energy_eV": 6.43, "bare_electron_affinity_eV": 1.19}, "film": {"formula": "Ta2N", "space_group": "P-31m", "lattice_lengths_A": [5.279, 5.279, 4.923], "face": "(10-10)", "cells_in_the_ending": 1, "outer_planes_before_relaxing": "Ta₂N, Ta₂N at 1.5 Å", "on_the_relaxed_bare_face": "each element's outermost atom lies at a depth of 0.0 Å for N and 0.2 Å for Ta", "note": "The lattice lengths are the unstrained crystal's, and the bare levels the strained film's.", "bare_work_function_eV": 4.17}, "fit": "3 cells of Ta₂N(10-10) on 4 of NaN₃(01-12), with [1-213] along [2-1-10], in 77.9 Å² and 193 atoms; the film is strained by +3.8% and −3.8% in the plane and +0.0% along its normal", "values": {"electron_barrier_eV": 1.85, "hole_barrier_eV": 3.39, "work_of_separation_J_per_m2": 2.05, "shortest_distance_across_A": 1.95, "interface_dipole_eV": 1.13}, "standard_errors": {}, "definitions": {"electron_barrier_eV": "The substrate's conduction edge less the Fermi level.", "hole_barrier_eV": "The Fermi level less the substrate's valence edge.", "work_of_separation_J_per_m2": "The energy to part the interface into two relaxed slabs, with the film still strained.", "shortest_distance_across_A": "The shortest distance between an atom of the substrate and one of the film.", "interface_dipole_eV": "How far joining raises the film's levels against the substrate's, from where a common vacuum level puts them."}, "search": ["the learned potential PET-MAD, with D3's dispersion, relaxed 32 placings, and has a work of separation of 1.98 J/m² for this one", "NaN₃ ends, before relaxing and in one cell of its face, in N, NaN at 0.4 Å, N at 0.9 Å, N at 2.9 Å", "Ta₂N ends, before relaxing and in one cell of its face, in Ta₂N, Ta₂N at 1.5 Å"], "other_endings": [], "bonding": "shortest distance across 1.95 Å (Ta–N, the film's atom first); contacts within 1.17 times their covalent radii and 0.7 Å of both atoms' shortest: Ta–N 7.7 per nm² at 1.95–2.22 Å", "structure": {"cell_A": [[-7.103, 0.0, 0.0], [-3.551, -10.964, 0.0], [0.0, 0.0, 46.08]], "symbols": "N Na N N N Na N N N Na N N N Na N N N Na N N N Na N N N Na N N N Na N N N Na N N N Na N N N Na N N N Na N N N Na N N N Na N N N Na N N N Na N N N Na N N N Na N N N Na N N N Na N N N Na N N N Na N N N Na N N N Na N N N Na N N N Na N N N Na N N N Na N N Ta Ta N Ta Ta N Ta Ta N Ta Ta N Ta Ta N Ta Ta N Ta Ta N Ta Ta N Ta Ta N Ta Ta N Ta Ta N Ta Ta N Ta Ta N Ta Ta N Ta Ta N Ta Ta N Ta Ta N Ta Ta N Ta Ta N Ta Ta N Ta Ta N Ta Ta N Ta Ta N Ta Ta N Ta Ta N Ta Ta N Ta Ta N", "substrate_atoms": 112, "positions_from_the_learned_potential_A": [[-5.34, -3.12, 6.78], [-7.11, -1.53, 7.12], [-5.34, -4.25, 7.08], [-5.33, -5.39, 7.37], [-7.11, -1.91, 9.56], [-5.33, -0.27, 9.89], [-7.11, -3.02, 9.94], [-7.1, -4.12, 10.33], [-5.33, -0.77, 12.34], [-7.1, -4.6, 12.78], [-5.33, -1.86, 12.78], [-5.33, -2.95, 13.22], [-7.1, -5.1, 15.19], [-5.33, -3.45, 15.63], [-7.1, -0.71, 15.63], [-7.1, -1.8, 16.07], [-5.33, -3.95, 18.04], [-7.1, -2.3, 18.48], [-5.33, -5.04, 18.48], [-5.33, -0.65, 18.92], [-7.13, -2.84, 21.14], [-5.31, -1.12, 21.42], [-7.21, -3.89, 21.64], [-7.29, -4.96, 22.14], [-5.24, -2.21, 23.96], [-7.14, -5.5, 24.55], [-5.21, -3.24, 24.47], [-5.16, -4.31, 25.01], [-1.79, -3.12, 6.78], [-3.56, -1.53, 7.12], [-1.79, -4.25, 7.08], [-1.78, -5.39, 7.37], [-3.56, -1.91, 9.56], [-1.78, -0.27, 9.89], [-3.56, -3.02, 9.94], [-3.55, -4.12, 10.33], [-1.78, -0.77, 12.34], [-3.55, -4.6, 12.78], [-1.78, -1.86, 12.78], [-1.78, -2.95, 13.22], [-3.55, -5.1, 15.19], [-1.78, -3.45, 15.63], [-3.55, -0.71, 15.63], [-3.55, -1.8, 16.07], [-1.78, -3.95, 18.04], [-3.55, -2.3, 18.48], [-1.78, -5.04, 18.48], [-1.78, -0.65, 18.92], [-3.51, -2.67, 20.94], [-1.73, -1.07, 21.33], [-3.53, -3.79, 21.29], [-3.55, -4.91, 21.64], [-1.52, -1.58, 25.14], [-3.16, -5.06, 23.92], [-1.64, -2.75, 24.56], [-1.7, -3.77, 25.38], [-5.34, -8.6, 6.78], [-7.11, -7.02, 7.12], [-5.34, -9.73, 7.08], [-5.33, -10.87, 7.37], [-7.11, -7.39, 9.56], [-5.33, -5.76, 9.89], [-7.11, -8.5, 9.94], [-7.1, -9.61, 10.33], [-5.33, -6.25, 12.34], [-7.1, -10.08, 12.78], [-5.33, -7.34, 12.78], [-5.33, -8.44, 13.22], [-7.1, -10.58, 15.19], [-5.33, -8.93, 15.63], [-7.1, -6.19, 15.63], [-7.1, -7.29, 16.07], [-5.33, -9.43, 18.04], [-7.1, -7.78, 18.48], [-5.33, -10.52, 18.48], [-5.33, -6.14, 18.92], [-7.13, -8.32, 21.06], [-5.38, -6.54, 21.21], [-7.06, -9.36, 21.61], [-6.99, -10.4, 22.16], [-5.13, -6.88, 23.49], [-6.81, -10.8, 24.64], [-5.09, -7.75, 24.24], [-5.04, -8.64, 25.04], [-8.89, -8.6, 6.78], [-3.56, -7.02, 7.12], [-8.89, -9.73, 7.08], [-8.88, -10.87, 7.37], [-3.56, -7.39, 9.56], [-8.88, -5.76, 9.89], [-3.56, -8.5, 9.94], [-3.55, -9.61, 10.33], [-8.88, -6.25, 12.34], [-3.55, -10.08, 12.78], [-8.88, -7.34, 12.78], [-8.88, -8.44, 13.22], [-3.55, -10.58, 15.19], [-8.88, -8.93, 15.63], [-3.55, -6.19, 15.63], [-3.55, -7.29, 16.07], [-8.88, -9.43, 18.04], [-3.55, -7.78, 18.48], [-8.88, -10.52, 18.48], [-8.88, -6.14, 18.92], [-3.54, -8.3, 21.0], [-8.9, -6.59, 21.17], [-3.51, -9.34, 21.53], [-3.49, -10.39, 22.06], [-8.99, -7.23, 23.72], [-3.52, -10.69, 24.47], [-8.27, -8.02, 24.02], [-8.75, -10.26, 25.89], [-5.56, -8.28, 39.14], [-1.24, -1.21, 39.13], [-5.19, -10.23, 39.3], [-6.67, -10.53, 37.74], [-3.69, -9.94, 37.74], [-5.18, -6.57, 37.85], [-1.35, -1.43, 36.25], [-5.46, -8.07, 36.25], [-5.18, -10.23, 36.2], [-3.68, -9.9, 34.7], [-6.69, -10.55, 34.69], [-6.96, -8.4, 34.73], [-1.33, -1.38, 33.19], [-5.49, -8.11, 33.19], [-3.41, -8.4, 33.19], [-6.69, -10.54, 31.69], [-3.69, -9.91, 31.69], [-6.96, -1.09, 31.66], [-5.45, -8.05, 30.12], [-1.37, -1.46, 30.17], [-5.19, -10.24, 30.19], [-6.67, -10.56, 28.71], [-3.71, -9.9, 28.7], [-8.73, -10.2, 28.62], [-1.3, -1.29, 27.12], [-5.52, -8.31, 27.14], [-5.18, -10.3, 27.2], [-5.56, -0.97, 39.14], [-4.79, -4.86, 39.13], [-5.19, -2.92, 39.3], [-6.67, -3.22, 37.74], [-3.69, -2.63, 37.74], [-8.73, -10.23, 37.85], [-4.9, -5.08, 36.25], [-5.46, -0.76, 36.25], [-5.18, -2.92, 36.2], [-3.68, -2.59, 34.7], [-6.69, -3.24, 34.69], [-6.96, -1.09, 34.73], [-4.88, -5.03, 33.19], [-5.49, -0.8, 33.19], [-3.41, -1.09, 33.19], [-6.68, -3.24, 31.67], [-3.66, -2.6, 31.67], [-3.41, -4.75, 31.61], [-5.45, -0.75, 30.18], [-4.93, -5.08, 30.1], [-5.17, -2.91, 30.16], [-6.65, -3.2, 28.64], [-3.68, -2.58, 28.64], [-1.62, -2.95, 28.5], [-4.84, -4.78, 27.1], [-5.5, -0.76, 27.18], [-5.18, -2.77, 27.18], [-2.01, -4.62, 39.14], [-8.34, -8.52, 39.13], [-8.74, -6.57, 39.3], [-3.12, -6.87, 37.74], [-7.24, -6.29, 37.74], [-1.63, -2.92, 37.85], [-8.46, -8.73, 36.25], [-1.91, -4.41, 36.25], [-8.73, -6.57, 36.2], [-7.23, -6.25, 34.7], [-3.14, -6.89, 34.69], [-3.41, -4.74, 34.73], [-8.43, -8.69, 33.19], [-1.94, -4.46, 33.19], [-6.96, -4.74, 33.19], [-3.15, -6.89, 31.65], [-7.22, -6.24, 31.65], [-6.96, -8.39, 31.64], [-1.88, -4.45, 30.1], [-8.46, -8.71, 30.15], [-8.74, -6.59, 30.11], [-3.14, -6.91, 28.56], [-7.24, -6.32, 28.55], [-5.17, -6.55, 28.43], [-8.38, -8.7, 27.09], [-2.0, -4.64, 27.09], [-8.76, -6.66, 27.04]], "relaxed_positions_A": [[-5.34, -3.12, 6.78], [-7.11, -1.53, 7.12], [-5.34, -4.25, 7.08], [-5.33, -5.39, 7.37], [-7.11, -1.91, 9.56], [-5.33, -0.27, 9.89], [-7.11, -3.02, 9.94], [-7.1, -4.12, 10.33], [-5.33, -0.77, 12.34], [-7.1, -4.6, 12.78], [-5.33, -1.86, 12.78], [-5.33, -2.95, 13.22], [-7.1, -5.1, 15.19], [-5.33, -3.45, 15.63], [-7.1, -0.71, 15.63], [-7.1, -1.8, 16.07], [-5.33, -3.95, 18.04], [-7.1, -2.3, 18.48], [-5.33, -5.04, 18.48], [-5.33, -0.65, 18.92], [-7.04, -2.87, 21.05], [-5.28, -1.13, 21.5], [-7.13, -3.94, 21.52], [-7.22, -5.01, 22.0], [-5.24, -2.07, 23.93], [-7.09, -5.41, 24.53], [-5.18, -3.12, 24.4], [-5.12, -4.21, 24.9], [-1.79, -3.12, 6.78], [-3.56, -1.53, 7.12], [-1.79, -4.25, 7.08], [-1.78, -5.39, 7.37], [-3.56, -1.91, 9.56], [-1.78, -0.27, 9.89], [-3.56, -3.02, 9.94], [-3.55, -4.12, 10.33], [-1.78, -0.77, 12.34], [-3.55, -4.6, 12.78], [-1.78, -1.86, 12.78], [-1.78, -2.95, 13.22], [-3.55, -5.1, 15.19], [-1.78, -3.45, 15.63], [-3.55, -0.71, 15.63], [-3.55, -1.8, 16.07], [-1.78, -3.95, 18.04], [-3.55, -2.3, 18.48], [-1.78, -5.04, 18.48], [-1.78, -0.65, 18.92], [-3.49, -2.69, 20.96], [-1.69, -1.38, 22.08], [-3.5, -3.82, 21.26], [-3.5, -4.96, 21.57], [-1.54, -1.5, 24.97], [-3.21, -5.22, 23.95], [-1.64, -2.71, 24.42], [-1.74, -3.7, 25.29], [-5.34, -8.6, 6.78], [-7.11, -7.02, 7.12], [-5.34, -9.73, 7.08], [-5.33, -10.87, 7.37], [-7.11, -7.39, 9.56], [-5.33, -5.76, 9.89], [-7.11, -8.5, 9.94], [-7.1, -9.61, 10.33], [-5.33, -6.25, 12.34], [-7.1, -10.08, 12.78], [-5.33, -7.34, 12.78], [-5.33, -8.44, 13.22], [-7.1, -10.58, 15.19], [-5.33, -8.93, 15.63], [-7.1, -6.19, 15.63], [-7.1, -7.29, 16.07], [-5.33, -9.43, 18.04], [-7.1, -7.78, 18.48], [-5.33, -10.52, 18.48], [-5.33, -6.14, 18.92], [-7.11, -8.39, 20.97], [-5.37, -6.59, 21.21], [-7.03, -9.42, 21.53], [-6.97, -10.44, 22.11], [-5.03, -6.89, 23.45], [-6.81, -10.7, 24.64], [-5.09, -7.78, 24.18], [-5.15, -8.69, 24.94], [-8.89, -8.6, 6.78], [-3.56, -7.02, 7.12], [-8.89, -9.73, 7.08], [-8.88, -10.87, 7.37], [-3.56, -7.39, 9.56], [-8.88, -5.76, 9.89], [-3.56, -8.5, 9.94], [-3.55, -9.61, 10.33], [-8.88, -6.25, 12.34], [-3.55, -10.08, 12.78], [-8.88, -7.34, 12.78], [-8.88, -8.44, 13.22], [-3.55, -10.58, 15.19], [-8.88, -8.93, 15.63], [-3.55, -6.19, 15.63], [-3.55, -7.29, 16.07], [-8.88, -9.43, 18.04], [-3.55, -7.78, 18.48], [-8.88, -10.52, 18.48], [-8.88, -6.14, 18.92], [-3.56, -8.37, 20.9], [-8.89, -6.68, 21.23], [-3.54, -9.41, 21.45], [-3.51, -10.44, 22.01], [-8.83, -7.24, 23.71], [-3.55, -10.6, 24.44], [-8.07, -7.98, 24.09], [-8.79, -10.23, 25.76], [-5.59, -8.26, 39.06], [-1.26, -1.19, 39.05], [-5.21, -10.21, 39.22], [-6.7, -10.51, 37.66], [-3.71, -9.92, 37.66], [-5.2, -6.56, 37.77], [-1.38, -1.41, 36.17], [-5.49, -8.05, 36.17], [-5.21, -10.21, 36.13], [-3.71, -9.89, 34.62], [-6.72, -10.53, 34.61], [-6.99, -8.38, 34.65], [-1.35, -1.36, 33.11], [-5.52, -8.1, 33.11], [-3.43, -8.38, 33.11], [-6.72, -10.52, 31.6], [-3.71, -9.9, 31.59], [-6.98, -1.08, 31.56], [-5.48, -8.04, 30.05], [-1.39, -1.42, 30.08], [-5.21, -10.22, 30.1], [-6.67, -10.54, 28.58], [-3.75, -9.87, 28.57], [-8.75, -10.19, 28.52], [-1.32, -1.27, 27.0], [-5.59, -8.25, 27.07], [-5.22, -10.28, 27.09], [-5.59, -0.95, 39.06], [-4.82, -4.85, 39.05], [-5.21, -2.9, 39.22], [-6.7, -3.2, 37.66], [-3.71, -2.62, 37.66], [-8.76, -10.21, 37.77], [-4.93, -5.06, 36.17], [-5.49, -0.74, 36.17], [-5.21, -2.9, 36.13], [-3.71, -2.58, 34.62], [-6.72, -3.22, 34.61], [-6.99, -1.07, 34.65], [-4.9, -5.02, 33.11], [-5.52, -0.79, 33.11], [-3.43, -1.07, 33.11], [-6.71, -3.22, 31.59], [-3.69, -2.59, 31.58], [-3.43, -4.73, 31.53], [-5.46, -0.74, 30.08], [-4.95, -5.05, 30.02], [-5.2, -2.88, 30.08], [-6.68, -3.2, 28.54], [-3.71, -2.56, 28.51], [-1.65, -2.93, 28.38], [-4.86, -4.78, 27.01], [-5.56, -0.73, 27.05], [-5.23, -2.77, 27.12], [-2.03, -4.61, 39.06], [-8.37, -8.5, 39.05], [-8.76, -6.56, 39.22], [-3.15, -6.86, 37.66], [-7.27, -6.27, 37.66], [-1.65, -2.9, 37.77], [-8.48, -8.72, 36.17], [-1.94, -4.4, 36.17], [-8.76, -6.56, 36.13], [-7.26, -6.23, 34.62], [-3.16, -6.88, 34.61], [-3.43, -4.73, 34.65], [-8.46, -8.67, 33.11], [-1.97, -4.44, 33.11], [-6.98, -4.73, 33.11], [-3.18, -6.88, 31.55], [-7.25, -6.23, 31.55], [-6.99, -8.37, 31.55], [-1.91, -4.43, 30.02], [-8.5, -8.68, 30.04], [-8.77, -6.56, 30.04], [-3.17, -6.9, 28.45], [-7.29, -6.26, 28.44], [-5.22, -6.53, 28.38], [-8.44, -8.7, 27.0], [-2.03, -4.59, 27.0], [-8.79, -6.64, 27.0]], "largest_force_eV_per_A": 0.055}, "notes_on_the_results": {"warnings": ["Alone, the slab of NaN₃ has states deep in its gap, as a face that isn't fully reconstructed does. Its bare levels, the dipole and the work may therefore be far from a real surface's, and so may the line-up where the crystals hardly bond.", "The joined cell has rearranged, moving an atom of N in NaN₃ by 1.5 Å, and another search could end elsewhere.", "The crystals have begun to react or mix, and the values include that. These atoms have lost at least half of their shortest bonds to their own crystal, and are bonded to the other: 1 N of NaN₃ (from N to Ta).", "Alone, the slab of NaN₃ has rearranged, moving an atom of N by 3.0 Å. Its bare levels are that slab's, and the work is measured against it."]}, "run_times": ["structure search with the learned potential PET-MAD and D3 (193 atoms): 552 s on 16 vCPUs (AMD EPYC).", "r²SCAN+rVV10 potentials and edges of a bulk crystal in our DFT code (4 atoms): 3 s on 16 vCPUs (AMD EPYC).", "HSE06 band edges of a bulk crystal in our DFT code (4 atoms): 7 s on 16 vCPUs (AMD EPYC).", "r²SCAN+rVV10 relaxation of a slab in our DFT code, 4 runs (81 to 193 atoms): 166 to 1,021 s each on 16 vCPUs (AMD EPYC, Intel Xeon).", "r²SCAN+rVV10 single point of a slab in our DFT code (193 atoms): 198 s on 60 vCPUs (AMD EPYC).", "r²SCAN+rVV10 single point of a slab in our DFT code, 2 runs (81 to 112 atoms): 126 to 148 s each on 16 vCPUs (AMD EPYC)."]}